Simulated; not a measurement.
{"series": "Pairs of Ga on a site of In with a defect on a site of In in bixbyite In2O3, at the charge 0", "what_changes": "the partner", "about": "These values are gathered from the members' own records, and the series may have further members that aren't given here. A pair of members is compared in the methods that have both. The methods disagree on it if two put it in opposite orders, each by more than any stated margin, and it's otherwise too close to tell if one is within that margin. Signs are counted likewise. A percentage is null where the mean size is within the margin. Agreement between methods doesn't show that they're right.", "quantities": [{"quantity": "the relaxation volume, in Å³", "methods_and_checks": ["Plane-wave PAW DFT, from supercells' stresses, with each method on its own lattice. Against measurements, and as a share of their mean size, HSE06 missed the volumes of 12 dopants in Si, Ge, GaAs and diamond by 20% on average, the pressure shifts of 16 levels in Si, Ge, GaAs and InP by 19%, and the traceless dipoles of 6 defects in Si and diamond by 26%, with every clear sign right. Most of those levels' shifts are largely the band's own. No other host was checked, and so no oxide or nitride."], "members": [{"member": "Ga on a site of In", "note": "In the search this pair lay above its separated parts at every Fermi level, so it isn't bound, and would last only while they can't move.", "HSE06": -16.2, "DD-r²SCAN": -16.2, "r²SCAN": -16.5}, {"member": "a vacancy of In", "HSE06": -5.4, "DD-r²SCAN": -5.9, "r²SCAN": -6.7}], "agreement": {"margin": 0.7, "all methods": {"on_each_member's_sign": {"agree": 2, "disagree": 0}, "on_each_pair's_order": {"agree": 1, "disagree": 0}}, "DD-r²SCAN against HSE06": {"on_each_member's_sign": {"agree": 2, "disagree": 0}, "on_each_pair's_order": {"agree": 1, "disagree": 0}, "mean_difference": -0.25, "mean_absolute_difference_as_percent_of_the_mean_size": 2.3, "mean_absolute_difference_in_changes_between_members_as_percent_of_their_mean_size": 4.6}, "r²SCAN against HSE06": {"on_each_member's_sign": {"agree": 2, "disagree": 0}, "on_each_pair's_order": {"agree": 1, "disagree": 0}, "mean_difference": -0.8, "mean_absolute_difference_as_percent_of_the_mean_size": 7.4, "mean_absolute_difference_in_changes_between_members_as_percent_of_their_mean_size": 9.3}}}]}